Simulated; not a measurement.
{"material": "Fm-3m CeO₂(111) on Pmn2₁ Cu₂CdSiSe₄(010)", "family": "junctions of semiconductors and insulators", "design": {"substrate": "Cu2CdSiSe4", "film": "CeO2", "fit": 1}, "method": "One abrupt interface between two stoichiometric slabs in vacuum, at 0 K, with the film strained to the substrate. Indices are on the axes of each space group's standard setting. Each crystal was relaxed beforehand in r²SCAN+rVV10 in VASP. The learned potential PET-MAD ranked its faces and endings, and with D3 chose the arrangement, and but for magnetic metals and some other magnets set the film's thinning and inner displacements and each slab's far face, which DFT holds as they are. r²SCAN+rVV10 in our DFT code (PAW, 480 eV, dipole correction) relaxed up to 6 Å on each side of the interface, and the same atoms of each slab alone, for up to three pairs of endings. The values are those of the pair with the highest work of separation less the cost of its two cuts, which is the potential's less what the bare slabs gain in DFT. Band edges are those of the unstrained bulk crystals in HSE06, plus any spin–orbit shift from r²SCAN in VASP, lined up by the atoms' potentials in each slab's middle, and followed to the interface along any field there.", "check_against_measurements": {"summary": "The valence offsets were compared with published measurements on 103 pairs, whatever face was measured, and the conduction offsets on 40, many of them derived from measured gaps. They were 0.91 and 0.93 eV off (root mean square). Half of the valence offsets were within 0.38 eV, but 19 missed by over 1 eV, and the worst by 3.9 eV. Sorted afterwards, those with a face that is said to be made neutral by a partly filled plane, or with a warning of a field, did no better than predicting no change, and those with a gap of over 6 eV were about 1.2 eV off. The work and the dipole are unchecked. About a fifth of the library was added after this comparison: most of its magnets, ordered alloys and semimetals, every crystal of over 24 atoms, and those with Pr, Nd or a noble gas.", "properties": {"valence offset": {"bar": "missed, with a mean error in a change of 0.92 eV, against a bar of 0.35 and 1.76 for predicting no change", "least_change_taken_as_resolved": "0.95 eV"}, "conduction offset": {"bar": "missed, with a mean error in a change of 0.70 eV, against a bar of 0.35 and 1.42 for predicting no change", "least_change_taken_as_resolved": "0.95 eV"}}}, "warnings": ["Nothing tests how far the two crystals would react in time, or whether this interface could be grown. Other faces, endings or oxygen contents can give very different values."], "substrate": {"formula": "Cu2CdSiSe4", "space_group": "Pmn2_1", "lattice_lengths_A": [7.989, 6.775, 6.556], "face": "(010)", "cells_in_the_ending": 1, "outer_planes_before_relaxing": "Cu₂Se₂, SiSe at 1.0 Å, CdSe at 1.3 Å", "on_the_relaxed_bare_face": "each element's outermost atom lies at a depth of 0.0 Å for Se, 0.8 Å for Cu, 1.2 Å for Si and 1.3 Å for Cd", "hse06_gap_eV": 1.57, "r2scan_rvv10_gap_without_spin_orbit_coupling_eV": 0.8, "spin_orbit_coupling_included": true, "bare_ionisation_energy_eV": 5.58, "bare_electron_affinity_eV": 4.01}, "film": {"formula": "CeO2", "space_group": "Fm-3m", "lattice_lengths_A": [5.422, 5.422, 5.422], "face": "(111)", "cells_in_the_ending": 1, "outer_planes_before_relaxing": "O, Ce at 0.8 Å, O at 1.6 Å", "on_the_relaxed_bare_face": "each element's outermost atom lies at a depth of 0.0 Å for O and 0.7 Å for Ce", "note": "The lattice lengths are the unstrained crystal's, and the bare levels the strained film's.", "hse06_gap_eV": 3.48, "r2scan_rvv10_gap_without_spin_orbit_coupling_eV": 2.23, "spin_orbit_coupling_included": true, "bare_ionisation_energy_eV": 7.12, "bare_electron_affinity_eV": 3.64}, "fit": "4 cells of CeO₂(111) on 1 of Cu₂CdSiSe₄(010), with [1-21] along [001], in 52.4 Å² and 136 atoms; the film is strained by +4.2% and −1.3% in the plane and −1.3% along its normal", "values": {"valence_offset_eV": -2.0, "conduction_offset_eV": -0.1, "work_of_separation_J_per_m2": 0.75, "shortest_distance_across_A": 1.94, "interface_dipole_eV": -0.47, "alignment": "between types I and II, as the two conduction edges are nearly level"}, "standard_errors": {}, "definitions": {"valence_offset_eV": "The film's valence edge less the substrate's.", "conduction_offset_eV": "The film's conduction edge less the substrate's.", "work_of_separation_J_per_m2": "The energy to part the interface into two relaxed slabs, with the film still strained.", "shortest_distance_across_A": "The shortest distance between an atom of the substrate and one of the film.", "interface_dipole_eV": "How far joining raises the film's levels against the substrate's, from where a common vacuum level puts them."}, "search": ["the learned potential PET-MAD, with D3's dispersion, relaxed 32 placings, and has a work of separation of 0.79 J/m² for this one", "Cu₂CdSiSe₄ ends, before relaxing and in one cell of its face, in Cu₂Se₂, SiSe at 1.0 Å, CdSe at 1.3 Å", "CeO₂ ends, before relaxing and in one cell of its face, in O, Ce at 0.8 Å, O at 1.6 Å"], "other_endings": [], "bonding": "shortest distance across 1.94 Å (O–Cu, the film's atom first); contacts within 1.17 times their covalent radii and 0.7 Å of both atoms' shortest: O–Cu 3.8 per nm² at 1.94 Å, Ce–Se 3.8 per nm² at 3.23 Å", "structure": {"cell_A": [[6.556, 0.0, 0.0], [0.0, 7.989, 0.0], [0.0, 0.0, 57.6]], "symbols": "Se Se Cu Cu Se Si Cd Se Se Cd Si Se Cu Cu Se Se Se Se Cu Cu Se Si Cd Se Se Cd Si Se Cu Cu Se Se Se Se Cu Cu Se Si Cd Se Se Cd Si Se Cu Cu Se Se Se Se Cu Cu Se Si Cd Se Se Cd Si Se Cu Cu Se Se O Ce O O Ce O O Ce O O Ce O O Ce O O Ce O O Ce O O Ce O O Ce O O Ce O O Ce O O Ce O O Ce O O Ce O O Ce O O Ce O O Ce O O Ce O O Ce O O Ce O O Ce O O Ce O O Ce O O Ce O", "substrate_atoms": 64, "positions_from_the_learned_potential_A": [[5.72, 2.19, 6.86], [5.72, 5.81, 6.87], [3.56, 2.04, 7.7], [3.55, 5.95, 7.7], [2.25, 3.99, 7.69], [6.5, 4.0, 8.02], [6.41, 0.01, 8.2], [2.56, 7.99, 8.3], [5.91, 4.0, 10.25], [3.24, 3.99, 10.2], [3.23, 0.0, 10.48], [5.52, 0.0, 10.68], [0.0, 2.01, 11.43], [0.0, 5.98, 11.43], [2.39, 1.82, 11.56], [2.39, 6.17, 11.56], [5.67, 2.17, 13.69], [5.67, 5.81, 13.69], [3.28, 1.99, 13.82], [3.28, 6.0, 13.82], [2.24, 3.99, 14.61], [6.5, 3.99, 14.81], [6.53, 0.0, 14.98], [2.63, 0.0, 15.0], [5.9, 3.99, 17.02], [3.25, 3.99, 17.05], [3.23, 0.0, 17.22], [5.52, 0.0, 17.42], [0.0, 2.01, 18.21], [0.0, 5.98, 18.21], [2.39, 1.82, 18.34], [2.39, 6.17, 18.34], [5.67, 2.17, 20.46], [5.67, 5.81, 20.46], [3.28, 1.99, 20.59], [3.28, 6.0, 20.59], [2.24, 3.99, 21.38], [6.5, 3.99, 21.58], [6.53, 0.0, 21.75], [2.63, 0.0, 21.78], [5.9, 3.99, 23.8], [3.25, 3.99, 23.82], [3.23, 0.0, 23.99], [5.52, 0.0, 24.19], [0.0, 2.01, 24.98], [0.0, 5.98, 24.98], [2.39, 1.82, 25.11], [2.39, 6.17, 25.11], [5.67, 2.17, 27.24], [5.67, 5.81, 27.24], [3.29, 1.97, 27.36], [3.29, 6.01, 27.37], [2.22, 3.99, 28.06], [6.5, 3.99, 28.38], [6.5, 7.99, 28.57], [2.59, 7.99, 28.48], [5.9, 3.99, 30.6], [3.26, 4.0, 30.48], [3.16, 0.0, 30.7], [5.46, 7.98, 30.96], [6.47, 1.98, 31.9], [6.46, 5.99, 31.9], [2.33, 1.86, 31.7], [2.33, 6.13, 31.7], [0.73, 4.0, 50.74], [6.09, 6.0, 50.01], [5.04, 4.0, 49.22], [6.08, 6.0, 47.73], [4.98, 4.0, 46.95], [0.6, 4.0, 46.19], [4.92, 4.0, 44.65], [0.56, 4.0, 43.88], [6.03, 6.0, 43.11], [0.55, 4.0, 41.55], [6.02, 6.0, 40.79], [4.94, 4.0, 40.02], [5.96, 6.0, 38.46], [4.88, 4.0, 37.71], [0.51, 4.0, 36.97], [4.85, 4.0, 35.44], [0.46, 4.0, 34.68], [5.86, 5.9, 33.74], [0.73, 0.0, 50.74], [6.09, 2.0, 50.01], [5.04, 0.0, 49.22], [6.08, 2.0, 47.73], [4.98, 0.01, 46.95], [0.6, 0.0, 46.19], [4.92, 0.01, 44.65], [0.56, 0.01, 43.88], [6.03, 2.0, 43.11], [0.55, 0.01, 41.55], [6.02, 2.0, 40.79], [4.94, 0.01, 40.02], [5.97, 2.0, 38.46], [4.88, 0.01, 37.7], [0.54, 0.0, 36.97], [4.94, 0.01, 35.4], [0.51, 0.01, 34.7], [5.85, 2.1, 33.73], [4.01, 6.0, 50.74], [2.81, 0.01, 50.01], [1.76, 6.0, 49.22], [2.8, 0.01, 47.73], [1.7, 6.0, 46.95], [3.88, 6.0, 46.19], [1.65, 6.0, 44.65], [3.84, 6.0, 43.88], [2.75, 0.01, 43.11], [3.83, 6.0, 41.55], [2.74, 0.01, 40.79], [1.66, 6.0, 40.02], [2.72, 0.0, 38.48], [1.6, 6.0, 37.72], [3.76, 6.01, 36.9], [1.47, 5.99, 35.42], [3.71, 5.98, 34.63], [2.64, 0.01, 34.13], [4.01, 2.0, 50.74], [2.81, 4.0, 50.01], [1.76, 2.0, 49.22], [2.8, 4.0, 47.73], [1.7, 2.01, 46.95], [3.88, 2.0, 46.19], [1.65, 2.0, 44.65], [3.84, 2.0, 43.88], [2.75, 4.0, 43.11], [3.83, 2.0, 41.55], [2.74, 4.0, 40.79], [1.66, 2.0, 40.02], [2.72, 4.0, 38.47], [1.6, 2.01, 37.72], [3.76, 1.99, 36.9], [1.47, 2.01, 35.42], [3.71, 2.02, 34.63], [2.59, 4.0, 33.98]], "relaxed_positions_A": [[5.72, 2.19, 6.86], [5.72, 5.81, 6.87], [3.56, 2.04, 7.7], [3.55, 5.95, 7.7], [2.25, 3.99, 7.69], [6.5, 4.0, 8.02], [6.41, 0.01, 8.2], [2.56, 7.99, 8.3], [5.91, 4.0, 10.25], [3.24, 3.99, 10.2], [3.23, 0.0, 10.48], [5.52, 0.0, 10.68], [0.0, 2.01, 11.43], [0.0, 5.98, 11.43], [2.39, 1.82, 11.56], [2.39, 6.17, 11.56], [5.67, 2.17, 13.69], [5.67, 5.81, 13.69], [3.28, 1.99, 13.82], [3.28, 6.0, 13.82], [2.24, 3.99, 14.61], [6.5, 3.99, 14.81], [6.53, 0.0, 14.98], [2.63, 0.0, 15.0], [5.9, 3.99, 17.02], [3.25, 3.99, 17.05], [3.23, 0.0, 17.22], [5.52, 0.0, 17.42], [0.0, 2.01, 18.21], [0.0, 5.98, 18.21], [2.39, 1.82, 18.34], [2.39, 6.17, 18.34], [5.67, 2.17, 20.46], [5.67, 5.81, 20.46], [3.28, 1.99, 20.59], [3.28, 6.0, 20.59], [2.24, 3.99, 21.38], [6.5, 3.99, 21.58], [6.53, 0.0, 21.75], [2.63, 0.0, 21.78], [5.9, 3.99, 23.8], [3.25, 3.99, 23.82], [3.23, 0.0, 23.99], [5.52, 0.0, 24.19], [0.0, 2.01, 24.98], [0.0, 5.98, 24.98], [2.39, 1.82, 25.11], [2.39, 6.17, 25.11], [5.67, 2.17, 27.24], [5.67, 5.81, 27.24], [3.29, 1.98, 27.36], [3.29, 6.01, 27.36], [2.22, 3.99, 28.08], [6.5, 3.99, 28.37], [6.51, 7.99, 28.53], [2.6, 7.99, 28.48], [5.87, 4.0, 30.61], [3.23, 4.0, 30.5], [3.15, 0.0, 30.7], [5.45, 7.99, 30.94], [6.43, 2.01, 31.9], [6.42, 5.98, 31.9], [2.32, 1.85, 31.75], [2.32, 6.14, 31.75], [0.75, 4.0, 50.76], [6.11, 6.0, 50.03], [5.05, 4.0, 49.24], [6.09, 6.0, 47.75], [4.99, 4.0, 46.97], [0.62, 4.0, 46.21], [4.94, 4.0, 44.67], [0.57, 4.0, 43.9], [6.04, 6.0, 43.13], [0.57, 4.0, 41.57], [6.03, 6.0, 40.81], [4.95, 4.0, 40.04], [5.98, 6.0, 38.48], [4.9, 4.0, 37.72], [0.53, 4.0, 36.97], [4.89, 4.0, 35.45], [0.49, 4.0, 34.67], [5.88, 5.92, 33.76], [0.75, 0.0, 50.76], [6.11, 2.0, 50.03], [5.05, 0.0, 49.24], [6.09, 2.0, 47.75], [4.99, 0.01, 46.97], [0.62, 0.0, 46.21], [4.94, 0.0, 44.67], [0.57, 0.0, 43.9], [6.04, 2.0, 43.13], [0.57, 0.0, 41.57], [6.03, 2.0, 40.81], [4.95, 0.0, 40.04], [5.98, 2.0, 38.48], [4.9, 0.0, 37.71], [0.56, 0.0, 36.97], [4.98, 0.0, 35.41], [0.53, 0.0, 34.68], [5.88, 2.08, 33.76], [4.03, 5.99, 50.76], [2.83, 0.01, 50.03], [1.77, 5.99, 49.24], [2.81, 0.0, 47.75], [1.71, 6.0, 46.97], [3.89, 5.99, 46.21], [1.66, 6.0, 44.67], [3.85, 6.0, 43.9], [2.76, 0.0, 43.13], [3.84, 6.0, 41.57], [2.76, 0.0, 40.81], [1.67, 6.0, 40.04], [2.74, 0.0, 38.5], [1.62, 6.0, 37.72], [3.78, 6.01, 36.91], [1.49, 5.98, 35.42], [3.74, 5.98, 34.64], [2.69, 0.0, 34.2], [4.03, 2.0, 50.76], [2.83, 4.0, 50.03], [1.77, 2.0, 49.24], [2.81, 4.0, 47.75], [1.71, 2.0, 46.97], [3.89, 2.0, 46.21], [1.66, 2.0, 44.67], [3.85, 2.0, 43.9], [2.76, 4.0, 43.13], [3.84, 2.0, 41.57], [2.76, 4.0, 40.81], [1.67, 2.0, 40.04], [2.73, 4.0, 38.49], [1.62, 2.0, 37.72], [3.78, 1.99, 36.91], [1.49, 2.02, 35.42], [3.74, 2.02, 34.64], [2.65, 4.0, 34.01]], "largest_force_eV_per_A": 0.041}, "run_times": ["structure search with the learned potential PET-MAD and D3 (136 atoms): 250 s on 16 vCPUs (AMD EPYC).", "r²SCAN+rVV10 potentials and edges of a bulk crystal in our DFT code (16 atoms): 9 s on 16 vCPUs (AMD EPYC).", "HSE06 band edges of a bulk crystal in our DFT code (16 atoms): 16 s on 16 vCPUs (AMD EPYC).", "r²SCAN+rVV10 potentials and edges of a bulk crystal in our DFT code (3 atoms): 14 s on 16 vCPUs (AMD EPYC).", "HSE06 band edges of a bulk crystal in our DFT code (3 atoms): 74 s on 16 vCPUs (AMD EPYC).", "r²SCAN+rVV10 relaxation of a slab in our DFT code, 2 runs (72 to 136 atoms): 1,398 to 11,842 s each on 16 vCPUs (AMD EPYC, Intel Xeon).", "r²SCAN+rVV10 single point of a slab in our DFT code, 2 runs (72 to 136 atoms): 511 to 15,480 s each on 16 vCPUs (Intel Xeon).", "r²SCAN+rVV10 relaxation of a slab in our DFT code (64 atoms): 100 s on 16 vCPUs (AMD EPYC).", "r²SCAN+rVV10 single point of a slab in our DFT code (64 atoms): 117 s on 16 vCPUs (AMD EPYC)."]}